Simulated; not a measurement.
{"material": "I4₁/a BaMoO₄(001) on F-43m TiCoSb(100)", "family": "junctions of semiconductors and insulators", "design": {"substrate": "TiCoSb", "film": "BaMoO4", "fit": 1}, "method": "One abrupt interface between two stoichiometric slabs in vacuum, at 0 K, with the film strained to the substrate. Indices are on the axes of each space group's standard setting. Each crystal was relaxed beforehand in r²SCAN+rVV10 in VASP. The learned potential PET-MAD ranked its faces and endings, and with D3 chose the arrangement, and but for magnetic metals and some other magnets set the film's thinning and inner displacements and each slab's far face, which DFT holds as they are. r²SCAN+rVV10 in our DFT code (PAW, 480 eV, dipole correction) relaxed up to 6 Å on each side of the interface, and the same atoms of each slab alone, for up to three pairs of endings. The values are those of the pair with the highest work of separation less the cost of its two cuts, which is the potential's less what the bare slabs gain in DFT. Band edges are those of the unstrained bulk crystals in HSE06, plus any spin–orbit shift from r²SCAN in VASP, lined up by the atoms' potentials in each slab's middle, and followed to the interface along any field there.", "check_against_measurements": {"summary": "The valence offsets were compared with published measurements on 103 pairs, whatever face was measured, and the conduction offsets on 40, many of them derived from measured gaps. They were 0.91 and 0.93 eV off (root mean square). Half of the valence offsets were within 0.38 eV, but 19 missed by over 1 eV, and the worst by 3.9 eV. Sorted afterwards, those with a face that is said to be made neutral by a partly filled plane, or with a warning of a field, did no better than predicting no change, and those with a gap of over 6 eV were about 1.2 eV off. The work and the dipole are unchecked. About a fifth of the library was added after this comparison: most of its magnets, ordered alloys and semimetals, every crystal of over 24 atoms, and those with Pr, Nd or a noble gas.", "properties": {"valence offset": {"bar": "missed, with a mean error in a change of 0.92 eV, against a bar of 0.35 and 1.76 for predicting no change", "least_change_taken_as_resolved": "0.95 eV"}, "conduction offset": {"bar": "missed, with a mean error in a change of 0.70 eV, against a bar of 0.35 and 1.42 for predicting no change", "least_change_taken_as_resolved": "0.95 eV"}}}, "known_limit": "Our DFT code often warns that a k-mesh, which is shifted off Γ, lacks the crystal's symmetry. For 107 bulk crystals with that warning, the HSE06 gaps were within 0.1 eV of VASP's. Its effect on the slabs is untested.", "warnings": ["Nothing tests how far the two crystals would react in time, or whether this interface could be grown. Other faces, endings or oxygen contents can give very different values."], "caution": "Some of these results are doubtful; see the notes after them.", "substrate": {"formula": "TiCoSb", "space_group": "F-43m", "lattice_lengths_A": [5.84, 5.84, 5.84], "face": "(100)", "cells_in_the_ending": 2, "outer_planes_before_relaxing": "Co, Ti₂Sb₂ at 1.5 Å, Co₂ at 2.9 Å", "on_the_relaxed_bare_face": "each element's outermost atom lies at a depth of 0.0 Å for Co, 1.0 Å for Sb and 1.2 Å for Ti", "hse06_gap_eV": 1.4, "r2scan_rvv10_gap_without_spin_orbit_coupling_eV": 1.21, "spin_orbit_coupling_included": true, "bare_ionisation_energy_eV": 4.63, "bare_electron_affinity_eV": 3.23}, "film": {"formula": "BaMoO4", "space_group": "I4_1/a", "lattice_lengths_A": [5.588, 5.588, 12.626], "face": "(001)", "cells_in_the_ending": 1, "outer_planes_before_relaxing": "O₂, BaMo at 1.0 Å, O₂ at 2.0 Å", "on_the_relaxed_bare_face": "each element's outermost atom lies at a depth of 0.0 Å for O, 0.9 Å for Ba and 1.0 Å for Mo", "note": "The lattice lengths are the unstrained crystal's, and the bare levels the strained film's.", "hse06_gap_eV": 5.52, "r2scan_rvv10_gap_without_spin_orbit_coupling_eV": 4.45, "spin_orbit_coupling_included": true, "bare_ionisation_energy_eV": 7.97, "bare_electron_affinity_eV": 2.44}, "fit": "1 cell of BaMoO₄(001) on 2 of TiCoSb(100), with [010] along [001], in 34.1 Å² and 84 atoms; the film is strained by +4.5% and +4.5% in the plane and −5.1% along its normal", "values": {"valence_offset_eV": -3.86, "conduction_offset_eV": 0.26, "work_of_separation_J_per_m2": 1.53, "shortest_distance_across_A": 2.06, "interface_dipole_eV": -0.53, "alignment": "straddling (type I), with the lower conduction edge in TiCoSb and the higher valence edge in TiCoSb"}, "standard_errors": {}, "definitions": {"valence_offset_eV": "The film's valence edge less the substrate's.", "conduction_offset_eV": "The film's conduction edge less the substrate's.", "work_of_separation_J_per_m2": "The energy to part the interface into two relaxed slabs, with the film still strained.", "shortest_distance_across_A": "The shortest distance between an atom of the substrate and one of the film.", "interface_dipole_eV": "How far joining raises the film's levels against the substrate's, from where a common vacuum level puts them."}, "search": ["the learned potential PET-MAD, with D3's dispersion, relaxed 32 placings, and has a work of separation of 1.51 J/m² for this one", "TiCoSb(100) is made neutral by a partly filled outer plane, and ends, before relaxing and in 2 cells of its face, in Co, Ti₂Sb₂ at 1.5 Å, Co₂ at 2.9 Å", "BaMoO₄ ends, before relaxing and in one cell of its face, in O₂, BaMo at 1.0 Å, O₂ at 2.0 Å"], "other_endings": [], "bonding": "shortest distance across 2.06 Å (O–Co, the film's atom first); contacts within 1.17 times their covalent radii and 0.7 Å of both atoms' shortest: O–Co 5.9 per nm² at 2.06 Å, O–Ti 5.9 per nm² at 2.09 Å, Ba–Sb 5.9 per nm² at 3.69 Å", "structure": {"cell_A": [[4.129, 4.129, 0.0], [-4.129, 4.129, 0.0], [0.0, 0.0, 53.76]], "symbols": "Co Ti Sb Ti Sb Co Co Ti Sb Ti Sb Co Co Ti Sb Ti Sb Co Co Ti Sb Ti Sb Co Co Ti Sb Ti Sb Co Co Ti Sb Ti Sb Co Co Ti Sb Ti Sb Co Co Ti Sb Ti Sb Co O O Ba Mo O O O O Ba Mo O O O O Ba Mo O O O O Ba Mo O O O O Ba Mo O O O O Ba Mo O O", "substrate_atoms": 48, "positions_from_the_learned_potential_A": [[0.0, 6.2, 6.59], [-1.87, 6.2, 7.87], [-0.0, 3.93, 7.63], [1.87, 6.2, 7.87], [-0.0, 0.21, 7.62], [-2.07, 4.13, 9.21], [2.06, 4.13, 9.21], [-4.13, 4.13, 10.62], [2.06, 6.19, 10.69], [0.0, 4.13, 10.62], [-2.06, 6.19, 10.69], [0.0, 6.19, 12.12], [0.0, 2.06, 12.12], [-2.06, 6.19, 13.58], [0.0, 4.13, 13.58], [2.06, 6.19, 13.58], [0.0, 0.0, 13.58], [-2.06, 4.13, 15.04], [2.06, 4.13, 15.04], [-0.0, 0.0, 16.5], [2.06, 6.19, 16.5], [0.0, 4.13, 16.5], [-2.06, 6.19, 16.5], [0.0, 6.19, 17.96], [0.0, 2.06, 17.96], [2.06, 2.06, 19.42], [0.0, 4.13, 19.42], [-2.06, 2.06, 19.42], [0.0, 0.0, 19.42], [-2.06, 4.13, 20.88], [2.06, 4.13, 20.88], [-0.0, 0.0, 22.34], [-2.06, 2.06, 22.34], [0.0, 4.13, 22.34], [2.06, 2.06, 22.34], [0.0, 6.19, 23.8], [0.0, 2.06, 23.8], [-2.06, 6.19, 25.24], [0.0, 4.12, 25.24], [-2.07, 2.07, 25.24], [-0.0, 0.0, 25.24], [-2.06, 4.13, 26.72], [2.07, 4.13, 26.66], [0.08, 0.09, 28.17], [1.94, 6.12, 28.16], [-0.08, 4.05, 28.17], [-1.94, 6.27, 28.16], [-0.0, 2.07, 29.33], [1.43, 1.81, 47.17], [-1.43, 2.32, 47.16], [0.0, 6.2, 46.23], [0.0, 2.07, 46.19], [0.33, 3.59, 45.28], [-0.32, 0.54, 45.28], [-2.44, 2.68, 44.22], [-1.68, 5.58, 44.22], [2.07, 4.13, 43.26], [-2.06, 4.13, 43.25], [-3.5, 4.5, 42.28], [-0.62, 3.76, 42.28], [1.45, 5.83, 41.24], [-1.43, 6.56, 41.24], [0.01, 2.07, 40.26], [0.01, 6.2, 40.26], [0.37, 7.64, 39.28], [-0.36, 4.75, 39.28], [1.7, 2.69, 38.24], [2.44, 5.57, 38.24], [-2.06, 4.13, 37.26], [2.07, 4.13, 37.26], [0.63, 4.5, 36.28], [3.51, 3.76, 36.28], [1.45, 1.7, 35.24], [-1.43, 2.43, 35.24], [0.0, 6.2, 34.34], [0.01, 2.06, 34.28], [0.37, 3.51, 33.29], [-0.36, 0.62, 33.3], [-2.41, 2.71, 32.1], [-1.71, 5.56, 32.1], [2.07, 4.13, 31.35], [-2.06, 4.13, 31.12], [-3.68, 4.42, 30.23], [-0.44, 3.84, 30.23]], "relaxed_positions_A": [[0.0, 6.2, 6.59], [-1.87, 6.2, 7.87], [-0.0, 3.93, 7.63], [1.87, 6.2, 7.87], [-0.0, 0.21, 7.62], [-2.07, 4.13, 9.21], [2.06, 4.13, 9.21], [-4.13, 4.13, 10.62], [2.06, 6.19, 10.69], [0.0, 4.13, 10.62], [-2.06, 6.19, 10.69], [0.0, 6.19, 12.12], [0.0, 2.06, 12.12], [-2.06, 6.19, 13.58], [0.0, 4.13, 13.58], [2.06, 6.19, 13.58], [0.0, 0.0, 13.58], [-2.06, 4.13, 15.04], [2.06, 4.13, 15.04], [0.0, 0.0, 16.5], [2.06, 6.19, 16.5], [0.0, 4.13, 16.5], [-2.06, 6.19, 16.5], [0.0, 6.19, 17.96], [0.0, 2.06, 17.96], [2.06, 2.06, 19.42], [0.0, 4.13, 19.42], [-2.06, 2.06, 19.42], [0.0, 0.0, 19.42], [-2.06, 4.13, 20.88], [2.06, 4.13, 20.88], [0.0, 0.0, 22.34], [-2.06, 2.06, 22.34], [0.0, 4.13, 22.34], [2.06, 2.06, 22.34], [0.0, 6.19, 23.8], [0.0, 2.06, 23.8], [-2.07, 6.2, 25.26], [-0.0, 4.13, 25.25], [-2.06, 2.06, 25.26], [0.0, -0.0, 25.25], [-2.06, 4.13, 26.72], [2.07, 4.13, 26.68], [0.09, 0.08, 28.2], [1.95, 6.13, 28.18], [-0.09, 4.05, 28.2], [-1.94, 6.26, 28.18], [0.0, 2.07, 29.36], [1.43, 1.81, 47.14], [-1.44, 2.32, 47.13], [-0.0, 6.2, 46.2], [-0.0, 2.07, 46.16], [0.33, 3.59, 45.25], [-0.32, 0.54, 45.25], [-2.44, 2.68, 44.19], [-1.68, 5.58, 44.19], [2.07, 4.13, 43.23], [-2.06, 4.13, 43.22], [-3.5, 4.5, 42.24], [-0.62, 3.76, 42.25], [1.44, 5.83, 41.21], [-1.44, 6.56, 41.21], [0.0, 2.07, 40.23], [0.0, 6.19, 40.23], [0.37, 7.64, 39.25], [-0.36, 4.75, 39.25], [1.7, 2.68, 38.21], [2.43, 5.57, 38.21], [-2.06, 4.13, 37.23], [2.07, 4.13, 37.23], [0.63, 4.5, 36.25], [3.51, 3.76, 36.25], [1.44, 1.7, 35.21], [-1.44, 2.43, 35.21], [0.0, 6.2, 34.2], [0.0, 2.07, 34.24], [0.38, 3.51, 33.28], [-0.38, 0.62, 33.28], [-2.4, 2.7, 32.1], [-1.73, 5.57, 32.1], [2.07, 4.13, 31.28], [-2.06, 4.13, 31.1], [-3.73, 4.38, 30.26], [-0.4, 3.88, 30.26]], "largest_force_eV_per_A": 0.043}, "notes_on_the_results": {"warnings": ["The slab of TiCoSb carries a field, by which its levels are put 0.16 eV higher at the interface than in its middle. The values are less sure for that.", "Alone, the slab of TiCoSb has states deep in its gap, as a face that isn't fully reconstructed does. Its bare levels, the dipole and the work may therefore be far from a real surface's, and so may the line-up where the crystals hardly bond.", "In the slab of BaMoO₄, the elements' potentials have shifted from the bulk's by amounts that differ by 0.39 eV, and their mean places its edges.", "The joined cell has next to no gap in r²SCAN, so the offsets depend on how the states there are filled."]}, "run_times": ["structure search with the learned potential PET-MAD and D3 (84 atoms): 221 s on 16 vCPUs (AMD EPYC).", "r²SCAN+rVV10 potentials and edges of a bulk crystal in our DFT code, 2 runs (3 to 12 atoms): 6 to 10 s each on 16 vCPUs (AMD EPYC, Intel Xeon).", "HSE06 band edges of a bulk crystal in our DFT code, 2 runs (3 to 12 atoms): 9 s each on 16 vCPUs (AMD EPYC).", "r²SCAN+rVV10 relaxation of a slab in our DFT code, 3 runs (36 to 84 atoms): 51 to 358 s each on 16 vCPUs (Intel Xeon).", "r²SCAN+rVV10 single point of a slab in our DFT code, 3 runs (36 to 84 atoms): 31 to 216 s each on 16 vCPUs (Intel Xeon)."]}